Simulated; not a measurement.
{"property": "segregation of a dopant, solute or vacancy to a planar fault", "host": "SiC", "host_structure": "6H", "fault": "single Shockley stacking fault (4,2) on (0 0 0 1)", "guest": "In on a site of Si, at a charge of −1", "series": ["Guests on sites of Si at the single Shockley stacking fault (4,2) on (0 0 0 1) in 6H-SiC"], "definition": "A segregation energy is that of the cell with the guest at a site, less that with it at the reference, 14.2 Å from the fault's middle. A negative one means that the fault binds the guest. The fault's numbers are Zhdanov's, counted towards the Si face. The cell has a uniform background of opposite charge, and no free carriers. The record is for this charge alone, which needn't be the stable one. The fault is polar: in r²SCAN an electron's potential energy steps by +0 eV across it, as the height rises towards the cation face. So a negative guest lies 0.000 eV higher anywhere above the fault, until free carriers screen the step. Its energies are shifted to count from the crystal on the other side, with the repeated cell's own field taken out. Every method takes r²SCAN's step, so they agree more than they otherwise would. The perfect crystal has three unlike sites, of which two were tried far from the fault, and the reference is the lower, which is hexagonal. Far from the fault the cubic one lies 0.061 eV higher in r²SCAN, and that much of such a site's energy isn't the fault's doing.", "method": "r²SCAN, with plane waves and PAW, in a fixed periodic cell of 288 sites, in which the faults lie 30 Å apart and the guest 10.7 Å from its images. The learned potential PET-MAD, which knows no charge, relaxed 24 starts, with the guest or its neighbours pushed off each site. r²SCAN relaxed every atom, from each ideal site, shaken and without symmetry. The plane waves faded out smoothly about a cutoff of 390 eV, with Gaussian smearing of 0.01 eV, and energies are taken to zero width. The k-mesh was 2×2×1, shifted off Γ. The DFT code's search for lower electronic states ran on each final structure, and included magnetic ones. HSE06 and PBEsol repeated the main sites as single points on r²SCAN's structures, at 390 and 390 eV. The structures were scaled by 1.000 for PBEsol, which brings the pure host to that functional's own volume. There is no spin–orbit coupling, and no vibration or temperature. Neighbours are listed out to 2.30 Å, or to 1.22 times the nearest one's distance if that is more.", "known_errors": "No segregation energy has been checked against a measurement. Wider or longer cells moved ten guests' energies by 0.003 eV (3%) on average, and at most by 0.019. A search with about three times the starts, and harder shakes, changed one of 32 cases drawn at random by over 0.01 eV: an interstitial H, by 0.08. None of those guests had a lone pair.", "segregation_energy_on_the_site_nearest_the_fault's_middle_eV": {"r2SCAN": 0.02, "HSE06": 0.018, "PBEsol": 0.019}, "agreement": "The methods agree on the sign. They span 0.002, or 11% of their mean size.", "lowest_site_near_the_fault": {"height_ang": 1.57, "segregation_energy_eV": {"r2SCAN": -0.044, "HSE06": -0.046, "PBEsol": -0.043}}, "sites": [{"height_ang": -0.95, "segregation_energy_eV": {"r2SCAN": 0.02, "HSE06": 0.018, "PBEsol": 0.019}, "r2SCAN": {"without_the_guest": {"stacking": "cubic", "neighbours_ang": "4 C at 1.886", "bader_charge_e": 2.89}, "neighbours_ang": "3 C at 2.121, 1 C at 2.131", "move_off_the_site_ang": 0.0, "bader_charge_e": 1.24, "gap_on_a_mesh_that_misses_the_band_edges_eV": 2.17}}, {"height_ang": 1.57, "segregation_energy_eV": {"r2SCAN": -0.044, "HSE06": -0.046, "PBEsol": -0.043}, "r2SCAN": {"without_the_guest": {"stacking": "hexagonal", "neighbours_ang": "3 C at 1.886, 1 C at 1.894", "bader_charge_e": 2.89}, "neighbours_ang": "3 C at 2.123, 1 C at 2.131", "move_off_the_site_ang": 0.0, "bader_charge_e": 1.24, "gap_on_a_mesh_that_misses_the_band_edges_eV": 2.17}}, {"height_ang": -3.47, "segregation_energy_eV": {"r2SCAN": 0.069}, "r2SCAN": {"without_the_guest": {"stacking": "cubic", "neighbours_ang": "4 C at 1.886", "bader_charge_e": 2.89}, "neighbours_ang": "3 C at 2.121, 1 C at 2.130", "move_off_the_site_ang": 0.01, "bader_charge_e": 1.24, "gap_on_a_mesh_that_misses_the_band_edges_eV": 2.13}}, {"height_ang": 4.09, "segregation_energy_eV": {"r2SCAN": 0.011}, "r2SCAN": {"without_the_guest": {"stacking": "cubic", "neighbours_ang": "4 C at 1.885", "bader_charge_e": 2.9}, "neighbours_ang": "4 C at 2.128", "move_off_the_site_ang": 0.01, "bader_charge_e": 1.27, "gap_on_a_mesh_that_misses_the_band_edges_eV": 2.12}}, {"height_ang": -13.54, "segregation_energy_eV": {"r2SCAN": 0.061}, "r2SCAN": {"without_the_guest": {"stacking": "cubic", "neighbours_ang": "4 C at 1.885", "bader_charge_e": 2.9}, "neighbours_ang": "4 C at 2.127", "move_off_the_site_ang": 0.01, "bader_charge_e": 1.27, "gap_on_a_mesh_that_misses_the_band_edges_eV": 1.94}}, {"height_ang": 14.16, "role": "the reference", "stands_at_eV": 0.0, "r2SCAN": {"without_the_guest": {"stacking": "hexagonal", "neighbours_ang": "3 C at 1.886, 1 C at 1.894", "bader_charge_e": 2.88}, "neighbours_ang": "3 C at 2.123, 1 C at 2.131", "move_off_the_site_ang": 0.01, "bader_charge_e": 1.24, "gap_on_a_mesh_that_misses_the_band_edges_eV": 1.93}}], "clean_fault_r2SCAN": {"energy_mJ_per_m2": 2.3, "expansion_along_the_normal_ang": 0.0, "volume_for_each_site_ang3": 10.33}, "perfect_crystal_r2SCAN": {"space_group": "P6_3mc (186)", "unstrained_cell_to_which_the_indices_refer": {"a_ang": 3.079, "b_ang": 3.079, "c_ang": 15.107, "alpha": 90.0, "beta": 90.0, "gamma": 120.0}, "bulk_modulus_at_fixed_shape_and_sites_GPa": 227, "unstrained_gap_eV": 2.4}, "structures_r2SCAN": {"about": "The atoms are those nearest the guest, in Å from it, with z along the fault's normal.", "cell_ang": [[9.236, -5.332, 0.0], [0.0, 10.664, 0.0], [-1.539, -0.889, 30.214]], "at_a_height_of_-0.95_ang": ["In 0.000 0.000 0.000", "C -1.730 -0.999 -0.712", "C 1.730 -0.999 -0.712", "C 0.000 1.998 -0.712", "C 0.000 0.000 2.131", "Si 1.537 2.704 -0.018", "Si 3.110 -0.021 -0.018", "Si -1.573 -2.683 -0.018", "Si 1.573 -2.683 -0.018", "Si -3.110 -0.021 -0.018", "Si -1.537 2.704 -0.018", "Si 1.543 0.891 2.557", "Si -1.571 -0.907 -2.535", "Si 1.571 -0.907 -2.535", "Si 0.000 -1.782 2.557", "Si 0.000 1.815 -2.535", "Si -1.543 0.891 2.557"], "at_the_reference": ["In 0.000 0.000 0.000", "C -1.730 -0.999 -0.719", "C 1.730 -0.999 -0.719", "C 0.000 1.997 -0.719", "C 0.000 0.000 2.131", "Si 1.533 2.705 -0.020", "Si 3.110 -0.025 -0.020", "Si -1.576 -2.681 -0.020", "Si 1.576 -2.681 -0.020", "Si -3.110 -0.025 -0.020", "Si -1.533 2.705 -0.020", "Si -1.543 -0.891 2.558", "Si 1.542 -0.891 2.558", "Si 0.000 1.781 2.558", "Si -1.571 -0.907 -2.541", "Si 1.571 -0.907 -2.541", "Si 0.000 1.813 -2.541"]}, "run_times": ["r²SCAN relaxation of the perfect crystal, in the DFT code (12 atoms): 18 s on 8 vCPUs (AMD EPYC).", "r²SCAN relaxation of a fault, with single points of it and of the perfect crystal, in the DFT code, 2 runs (24 to 36 atoms): 71 to 81 s each on 16 vCPUs (AMD EPYC, Intel Xeon 6975P-C).", "a search of a guest's sites and forms on the learned potential PET-MAD (288 atoms): 191 s on 16 vCPUs (AMD EPYC).", "r²SCAN runs of the wide cell without a guest, in the DFT code, 2 runs (288 atoms): 18 to 174 s each on 16 vCPUs (AMD EPYC 9755).", "r²SCAN relaxation and single point of a guest at one site, in the DFT code, 6 runs (288 atoms): 266 to 877 s each on 16 vCPUs (AMD EPYC, Intel Xeon).", "HSE06 single points on r²SCAN's structures, in the DFT code (288 atoms): 1,333 s on 32 vCPUs (AMD EPYC 9755).", "PBEsol search for the perfect crystal's volume, in the DFT code (12 atoms): 4 s on 8 vCPUs (AMD EPYC).", "PBEsol single points on r²SCAN's structures, in the DFT code, 3 runs (288 atoms): 115 to 360 s each on 16 vCPUs (AMD EPYC 9755, Intel Xeon 6975P-C, Intel Xeon Platinum 8259CL)."]}